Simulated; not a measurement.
{"formula": "Ca2Lu2Sn2O", "space_group": "I4/mmm", "property": "Bader charges", "method": {"name": "r²SCAN, with Bader's analysis of the density", "program": "our DFT code", "known_error": "In our tests on over 100 crystals, our DFT code's and VASP's mean charges of an element differed by 0.01 e in the median, and by about 0.3 e at most, in perchlorates, where our DFT code's match a calculation with all the electrons."}, "notes": ["A Bader charge is not an oxidation state: in a salt it's usually smaller, and in an alloy it also counts how the atoms share the space.", "Our own script averages the atoms' charges, and gives any maximum of the density on a bond between two like atoms of a non-metal or metalloid to those atoms.", "Electrons between the atoms, as in an electride, count as an atom's unless the density has a maximum there.", "The values leave out spin–orbit coupling."], "caution": "The crystal's structure or ground state is in some doubt; see the notes after the results.", "values": {"mean_charges_e": {"Ca": 1.4, "Lu": 1.58, "Sn": -2.21, "O": -1.52}, "mean_basin_volumes_Å3": {"Ca": 15.8, "Lu": 15.6, "Sn": 48.7, "O": 14.0}}, "structure": {"cell": {"a": 4.595, "c": 16.516}, "sites": [["Ca", "4e", 0, 0, 0.1709], ["Lu", "4c", 0, 0.5, 0], ["Sn", "4e", 0, 0, 0.3694], ["O", "2a", 0, 0, 0]], "relaxed_in": "r²SCAN", "starting_structure": "a guess, made by putting other elements into another crystal's structure, and relaxing or resizing it with learned potentials"}, "ground_state": {"method": "r²SCAN", "program": "our DFT code", "energy_above_hull_meV_per_atom": 0, "magnetic_order": "none"}, "notes_on_the_results": {"notes": ["The remaining notes are on the crystal's structure and ground state.", "The ground state's bands, in r²SCAN, touch or overlap only slightly, and that functional can close a real gap."]}, "run_times": {"this_property": ["Our DFT code, r²SCAN single point with Bader charges (7 atoms, 512 k-points): 29 s on 4 vCPUs (Intel Xeon)."]}}